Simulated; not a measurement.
{"material": "Fm-3m TbAs(100) on P4/nmm LaOBr(001)", "family": "metals on semiconductors and insulators", "design": {"substrate": "LaOBr", "film": "TbAs", "fit": 1}, "method": "One abrupt interface between two stoichiometric slabs in vacuum, at 0 K, with the film strained to the substrate. Indices are on the axes of each space group's standard setting. Each crystal was relaxed beforehand in r²SCAN+rVV10 in VASP. The learned potential PET-MAD ranked its faces and endings, and with D3 chose the arrangement, and but for magnetic metals and some other magnets set the film's thinning and inner displacements and each slab's far face, which DFT holds as they are. r²SCAN+rVV10 in our DFT code (PAW, 480 eV, dipole correction) relaxed up to 6 Å on each side of the interface, and the same atoms of each slab alone, for up to three pairs of endings. The values are those of the pair with the highest work of separation less the cost of its two cuts, which is the potential's less what the bare slabs gain in DFT. Band edges are those of the unstrained bulk crystals in HSE06, plus any spin–orbit shift from r²SCAN in VASP, lined up by the atoms' potentials in each slab's middle, and followed to the interface along any field there.", "check_against_measurements": {"summary": "The barriers were compared with published measurements on 249 pairs, whatever face was measured and with a pair's two barriers related by its measured gap, and were 0.45 eV off for electrons and 0.53 for holes (root mean square), with the largest misses on wide gaps. Their differences between two substrates under one metal beat predicting none, though for electrons only narrowly without the gaps of over 5 eV, but those between two metals on one substrate didn't: they were 0.44 eV off against 0.38, though 70% of those measured at 0.2 eV or more had the right sign. The works were compared with those of 62 pairs, mostly from liquid drops on ceramics or glass and then raised by 28% (the median by which the solid metals' calculated surface energies exceed their liquids' measured surface tensions), and were 0.76 J/m² too high on average, most of all on nitrides, SiC and diamond, and their differences were worse than predicting none (1.04 against 0.54 J/m²). The dipole is unchecked. Where two metals' barriers were calculated to differ by 0.65 eV or more, the measured difference was typically a third of that, so a ranking of metals is the calculation's, and may not hold in real contacts. The 25 electron barriers that were calculated at 0.6 eV or less, with 1.5 eV or more for holes, were 0.5 eV too low on average. About a fifth of the library was added after this comparison: most of its magnets, ordered alloys and semimetals, every crystal of over 24 atoms, and those with Pr, Nd or a noble gas. Eleven electron barriers with those metals, seven of them Cr's, were then 0.77 eV off, or 0.43 without Cr on BN, which was 2.2 eV too low. Three more were stopped unfinished.", "properties": {"electron barrier": {"bar": "missed, with an error in a change of substrate of 0.63 eV, against a bar of 0.40 and 1.31 for predicting no change", "least_change_taken_as_resolved": "0.65 eV"}, "hole barrier": {"bar": "missed, with an error in a change of substrate of 0.80 eV, against a bar of 0.40 and 1.71 for predicting no change", "least_change_taken_as_resolved": "0.8 eV"}}, "failed": {"a barrier's change between two metals on one substrate": "an error of 0.44 eV, against a bar of 0.40 and 0.38 for predicting no change", "work of separation": "an error in a change of 1.04 J/m², against a bar of 0.45 and 0.54 for predicting no change"}}, "known_limit": "Against measurements of liquid metals on crystals with a gap, this method's works of separation did worse than predicting no change. They are those of ideal, clean faces, and can be many times the measured ones, above all on diamond, SiC and nitrides. Where our DFT code holds a lanthanide's 4f shell in the core, it uses pslibrary's PAW files with an added f projector. That projector was set by agreement with VASP, so a repeat in VASP isn't wholly independent.", "warnings": ["The 4f electrons of Tb are held in the core, as for a trivalent atom, by pslibrary's PAW files with an added f projector that was set by agreement with VASP.", "Nothing tests how far the two crystals would react in time, or whether this interface could be grown. Other faces, endings or oxygen contents can give very different values."], "caution": "Some of these results are doubtful; see the notes after them.", "substrate": {"formula": "LaOBr", "space_group": "P4/nmm", "lattice_lengths_A": [4.143, 4.143, 7.401], "face": "(001)", "cells_in_the_ending": 1, "outer_planes_before_relaxing": "Br, La at 1.5 Å, O₂ at 2.7 Å", "on_the_relaxed_bare_face": "each element's outermost atom lies at a depth of 0.0 Å for Br, 1.6 Å for La and 2.8 Å for O", "hse06_gap_eV": 5.02, "r2scan_rvv10_gap_without_spin_orbit_coupling_eV": 4.18, "spin_orbit_coupling_included": true, "bare_ionisation_energy_eV": 7.65, "bare_electron_affinity_eV": 2.63}, "film": {"formula": "TbAs", "space_group": "Fm-3m", "lattice_lengths_A": [5.824, 5.824, 5.824], "face": "(100)", "cells_in_the_ending": 1, "outer_planes_before_relaxing": "TbAs, TbAs at 2.9 Å", "on_the_relaxed_bare_face": "each element's outermost atom lies at a depth of 0.0 Å for As and 0.1 Å for Tb", "note": "The lattice lengths are the unstrained crystal's, and the bare levels the strained film's.", "bare_work_function_eV": 4.0}, "fit": "1 cell of TbAs(100) on 1 of LaOBr(001), with [01-1] along [100], in 17.2 Å² and 26 atoms; the film is strained by +0.6% and +0.6% in the plane and +0.1% along its normal", "values": {"electron_barrier_eV": 1.23, "hole_barrier_eV": 3.79, "work_of_separation_J_per_m2": 0.66, "shortest_distance_across_A": 2.95, "interface_dipole_eV": 0.15}, "standard_errors": {}, "definitions": {"electron_barrier_eV": "The substrate's conduction edge less the Fermi level.", "hole_barrier_eV": "The Fermi level less the substrate's valence edge.", "work_of_separation_J_per_m2": "The energy to part the interface into two relaxed slabs, with the film still strained.", "shortest_distance_across_A": "The shortest distance between an atom of the substrate and one of the film.", "interface_dipole_eV": "How far joining raises the film's levels against the substrate's, from where a common vacuum level puts them."}, "search": ["the learned potential PET-MAD, with D3's dispersion, relaxed 32 placings, and has a work of separation of 0.77 J/m² for this one", "LaOBr ends, before relaxing and in one cell of its face, in Br, La at 1.5 Å, O₂ at 2.7 Å", "TbAs ends, before relaxing and in one cell of its face, in TbAs, TbAs at 2.9 Å", "the potential has no spin, and was given Y in place of Tb"], "other_endings": [], "bonding": "shortest distance across 2.95 Å (Tb–Br, the film's atom first); contacts within 1.17 times their covalent radii and 0.7 Å of both atoms' shortest: Tb–Br 5.8 per nm² at 2.95 Å", "structure": {"cell_A": [[4.143, 0.0, 0.0], [0.0, 4.143, 0.0], [0.0, 0.0, 44.8]], "symbols": "Br La O O La Br Br La O O La Br Br La O O La Br Tb As Tb As Tb As Tb As", "substrate_atoms": 18, "positions_from_the_learned_potential_A": [[2.07, 0.0, 6.51], [0.0, 2.07, 8.1], [0.01, 0.0, 9.3], [2.08, 2.07, 9.3], [2.07, 0.0, 10.5], [0.0, 2.07, 11.99], [2.07, 0.0, 14.02], [0.0, 2.07, 15.51], [0.0, 0.0, 16.7], [2.07, 2.07, 16.7], [2.07, 0.0, 17.9], [0.0, 2.07, 19.39], [2.07, 0.0, 21.42], [0.0, 2.07, 22.86], [0.0, 0.0, 24.09], [2.08, 2.07, 24.09], [2.08, 0.0, 25.27], [0.0, 2.07, 26.73], [2.08, 0.01, 38.15], [0.01, 2.08, 38.29], [0.01, 2.07, 35.36], [2.08, 0.0, 35.33], [2.08, 0.01, 32.41], [0.01, 2.08, 32.48], [0.0, 2.08, 29.62], [2.07, 0.01, 29.52]], "relaxed_positions_A": [[2.07, 0.0, 6.51], [0.0, 2.07, 8.1], [0.01, 0.0, 9.3], [2.08, 2.07, 9.3], [2.07, 0.0, 10.5], [0.0, 2.07, 11.99], [2.07, 0.0, 14.02], [0.0, 2.07, 15.51], [0.0, 0.0, 16.7], [2.07, 2.07, 16.7], [2.07, 0.0, 17.9], [0.0, 2.07, 19.39], [2.07, 0.0, 21.42], [0.0, 2.07, 22.91], [0.0, 0.0, 24.11], [2.07, 2.07, 24.11], [2.07, 0.0, 25.31], [0.0, 2.07, 26.72], [2.07, 0.0, 38.19], [0.0, 2.07, 38.33], [0.0, 2.07, 35.41], [2.07, 0.0, 35.38], [2.07, 0.0, 32.46], [0.0, 2.07, 32.51], [0.0, 2.07, 29.67], [2.07, 0.0, 29.5]], "largest_force_eV_per_A": 0.002}, "notes_on_the_results": {"warnings": ["TbAs has few states at its Fermi level, which its faces, strain or doping can therefore move, and it's calculated without spin–orbit coupling."]}, "run_times": ["structure search with the learned potential PET-MAD and D3 (26 atoms): 62 s on 16 vCPUs (AMD EPYC).", "r²SCAN+rVV10 potentials and edges of a bulk crystal in our DFT code (6 atoms): 14 s on 16 vCPUs (Intel Xeon).", "HSE06 band edges of a bulk crystal in our DFT code (6 atoms): 6 s on 16 vCPUs (AMD EPYC).", "r²SCAN+rVV10 relaxation of a slab in our DFT code, 3 runs (8 to 26 atoms): 11 to 127 s each on 16 vCPUs (AMD EPYC, Intel Xeon).", "r²SCAN+rVV10 single point of a slab in our DFT code, 3 runs (8 to 26 atoms): 27 to 208 s each on 16 vCPUs (Intel Xeon)."]}